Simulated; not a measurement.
{"title": "A surface atom hands back one end group and leaves with two (the surface: Si(100)-(2×1), with one Br on each dimer atom; the site: 1; the atom's end groups: Br₃; the atom's bonds to the solid: 1; the earlier steps: 2 × Br₂; the group that moves: Br)", "sort": "a surface atom hands back one end group and leaves with two", "series": [{"series": "A surface atom hands back one end group and leaves with two (the atom's end groups: Br₃; the atom's bonds to the solid: 1; the earlier steps: 2 × Br₂; the group that moves: Br)", "what_changes": "the surface and its site", "here": "Si(100)-(2×1), with one Br on each dimer atom; site 1; (*Si)SiBr₃"}, {"series": "A surface atom hands back one end group and leaves with two (the surface: Si(100)-(2×1), with one X on each dimer atom; the site: 1; the atom's end groups: X₃; the atom's bonds to the solid: 1; the earlier steps: 2 × X₂; the group that moves: X)", "what_changes": "the halogen X", "here": "Br"}], "method": "The structures were to be converged with r²SCAN+rVV10 on a slab, in the DFT code, after any search for them with a learned potential.", "no_result": "The step wasn't searched, since the product of the earlier step (*Si)₂SiBr₂ + Br₂(g) → (*Si)SiBr₃ + *SiBr rearranged as it relaxed. ", "run_times": ["search for the lowest product with the learned potential PET-MAD and D3(BJ), 3 runs (82 to 84 atoms): 128 to 307 s each on 16 vCPUs (AMD EPYC, Intel Xeon).", "r²SCAN+rVV10 relaxation, with the learned potential PET-MAD choosing the steps, 7 runs (80 to 84 atoms): 28 to 39 s each on 16 vCPUs (AMD EPYC).", "r²SCAN+rVV10 single point, with a search for lower electronic states, 7 runs (80 to 84 atoms): 43 to 47 s each on 16 vCPUs (AMD EPYC).", "r²SCAN+rVV10 relaxation of a molecule in the DFT code, with the learned potential PET-MAD choosing the steps (2 atoms): 9 s on 8 vCPUs (AMD EPYC).", "r²SCAN+rVV10 single point of a molecule in the DFT code, with a search for lower electronic states (2 atoms): 12 s on 8 vCPUs (AMD EPYC)."]}